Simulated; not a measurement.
{"formula": "Y9InSi3S21", "space_group": "R3", "property": "orbital make-up of the electronic states", "method": {"name": "r²SCAN, with Löwdin's projections of the states", "program": "our DFT code", "known_error": "In our tests on 61 crystals, our DFT code and VASP agreed within 0.05 eV on a centre and 1 point on a share nine times in ten, but another choice of orbitals often changes a share by 10 to 60% of itself, and typically moves a centre by 0.1 eV, or by 0.3 for an early metal's d and 0.7 for a metal's p."}, "notes": ["Our DFT code projects the states on free atoms' orbitals, made orthogonal by Löwdin's method, and our own script averages over energy, so counts and shares are approximate.", "A shell's centre is the mean energy of the middle 80% of its filled states, over all its element's atoms, and its marks are the means around their 10% and 90% points. Its count includes its share of the bonds, so a formally empty shell has one too.", "Energies are from the valence-band top, and states are counted down to −17 eV. A shell may have gaps between its marks, so its centre is a mean and needn't be a level. Weight in a distant band can pull a mark far out, and the centre too.", "The shares of the highest filled and the lowest empty state are means over any states that are degenerate with them. Those within 0.3 eV can differ, since a flatter band nearby can outweigh that state.", "The rest of the states lies in shells that aren't named, such as most elements' outer s, or in no orbital, as between the atoms. Most metals' empty p shells aren't projected on, so their neighbours' counts and shares take in part of that weight.", "The d shell of Y is wide enough to take in part of the neighbours' states, so its weight in the filled states can be too high.", "These states are calculated without spin–orbit coupling, which would split In 5p.", "The remaining notes are on the crystal's structure and ground state.", "The gap in r²SCAN is typically 20 to 30% too narrow, by our tests."], "values": {"filled_shells": {"Y 4d": {"electrons_per_atom": 1.7, "centre_eV": null, "lower_mark_eV": null, "upper_mark_eV": -0.9}, "In 5s": {"electrons_per_atom": 0.8, "centre_eV": -6.82, "lower_mark_eV": -12.8, "upper_mark_eV": -3.5}, "In 5p": {"electrons_per_atom": 1.6, "centre_eV": null, "lower_mark_eV": null, "upper_mark_eV": -1.9}, "Si 3p": {"electrons_per_atom": 2.2, "centre_eV": null, "lower_mark_eV": null, "upper_mark_eV": -2.6}, "S 3p": {"electrons_per_atom": 4.7, "centre_eV": -2.22, "lower_mark_eV": -4.7, "upper_mark_eV": -0.6}}, "shares_within_0.3_eV_of_the_valence_band_top_percent": {"S 3p": 90, "Y 4d": 6, "the rest": 3}, "shares_within_0.3_eV_of_the_conduction_band_bottom_percent": {"Y 4d": 76, "S 3p": 6, "In 5s": 3, "Si 3p": 2, "the rest": 12}, "shares_of_the_highest_filled_state_percent": {"S 3p": 92, "Y 4d": 5, "the rest": 2}, "shares_of_the_lowest_empty_state_percent": {"Y 4d": 79, "S 3p": 4, "In 5s": 3, "Si 3p": 2, "the rest": 12}}, "structure": {"cell": {"a": 17.138, "c": 17.038}, "sites": [["Y", "9b", 0.0305, 0.1983, 0], ["Y", "9b", 0.0323, 0.1879, 0.6613], ["Y", "9b", 0.0348, 0.1998, 0.3218], ["Y", "9b", 0.1665, 0.6987, 0.489], ["Y", "9b", 0.1679, 0.7009, 0.166], ["Y", "9b", 0.1771, 0.6979, 0.8279], ["In", "3a", 0, 0, 0.4005], ["In", "3a", 0, 0, 0.9008], ["Si", "9b", 0.0011, 0.6698, 0.0237], ["Si", "9b", 0.0034, 0.3335, 0.5238], ["S", "9b", 0.0047, 0.6691, 0.9006], ["S", "9b", 0.0054, 0.3367, 0.4006], ["S", "9b", 0.0153, 0.5604, 0.4061], ["S", "9b", 0.0219, 0.1374, 0.4793], ["S", "9b", 0.0225, 0.5635, 0.7411], ["S", "9b", 0.0222, 0.139, 0.8198], ["S", "9b", 0.0233, 0.5676, 0.073], ["S", "9b", 0.0227, 0.1417, 0.1525], ["S", "9b", 0.1202, 0.3515, 0.9074], ["S", "9b", 0.1247, 0.3506, 0.5741], ["S", "9b", 0.1243, 0.3585, 0.2388], ["S", "9b", 0.1366, 0.1169, 0.9799], ["S", "9b", 0.1396, 0.1149, 0.3192], ["S", "9b", 0.1422, 0.1192, 0.6524]], "relaxed_in": "r²SCAN", "starting_structure": "a guess, made by putting other elements into another crystal's structure, and relaxing or resizing it with learned potentials"}, "ground_state": {"method": "r²SCAN", "program": "our DFT code", "energy_above_hull_meV_per_atom": 1, "magnetic_order": "none"}, "notes_on_the_results": {"notes": ["Part of Y 4d lies far down, among the s bands, which pull its lower mark down to −11.6 eV, and can pull its centre too, which comes out at −3.36 eV, so neither is given as a value.", "Part of In 5p lies far down, among the s bands, which pull its lower mark down to −12.1 eV, and can pull its centre too, which comes out at −6.54 eV, so neither is given as a value.", "Part of Si 3p lies far down, among the s bands, which pull its lower mark down to −12.6 eV, and can pull its centre too, which comes out at −6.99 eV, so neither is given as a value."]}, "run_times": {"this_property": ["Our DFT code, r²SCAN single point with density of states (68 atoms, 3×3×3 k-mesh, 5×5×5 k-mesh for the density of states): 8.3 min on 16 vCPUs (AMD EPYC)."]}}